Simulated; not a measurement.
{"formula": "FrZnF4", "space_group": "I4/mcm", "property": "relaxed structure and formation energy", "method": {"name": "r²SCAN", "program": "dft", "known_error": "On oxides and halides in our tests, it missed measured formation enthalpies by 0.07 eV per atom and volumes by 1% on average."}, "notes": ["The values with spin–orbit coupling rest on a further run, with no atom moved and the spins started along c. All the others leave it out.", "The hull is built from a list of measured and predicted phases of these elements, in the same method. Most of those were relaxed by a learned potential and then loosely by DFT, which in a few left the potential's cell as it was.", "A label such as F1 counts that element's sites, in the structure's order.", "The formation energy is relative to bcc Fr (a calculated form, as the solid has never been made), hcp Zn and F₂ molecules.", "Nearly all the compounds of Fr from which the hull is built are copies of like elements' compounds, so a missing competing phase is likelier than usual.", "Francium has no stable isotope, so this crystal is radioactive.", "Its gap is called direct or indirect in the zone of the magnetic cell, which is twice as large as the crystal's primitive cell and folds its bands.", "r²SCAN can choose the wrong magnetic order, or give one to a crystal that really has none."], "caution": "Some of these results are doubtful; see the notes after them.", "values": {"formation_energy_eV_per_atom": -2.331, "energy_above_hull_meV_per_atom": 0, "band_gap_eV": 0.7, "gap_is_direct": true, "least_direct_gap_eV": 0.7, "density_g_per_cm3": 5.93, "volume_Å3_per_atom": 17.0, "magnetic_order": "antiferromagnetic", "kind_of_order_is_decided_in_this_method": true, "net_moment_μB_per_formula_unit": 0.0, "formation_energy_with_spin_orbit_eV_per_atom": -2.331, "band_gap_with_spin_orbit_eV": 0.66, "dimensions_of_bonding": 3, "is_polar": false, "nearest_neighbours_Å": {"Zn–F": 1.83, "Fr–F": 3.13}, "neighbours": {"Fr": "8 F at 3.13 Å [8 more F at 3.73 Å]", "Zn": "6 F (2 at 1.83, 2 at 1.89 and 2 at 2.14 Å) [ZnF₆ octahedron, uneven bonds]", "F1": "1 Zn at 1.83 Å and 4 Fr at 3.13 Å", "F2": "2 Zn at 1.89 and 2.14 Å (180° apart)"}, "lowest_mixture_of_other_formulas": [{"formula": "FrZn3F9", "space_group": "P6/mmm", "share_of_atoms": 0.433, "formation_energy_eV_per_atom": -2.287, "structure_is_by_analogy": true}, {"formula": "Fr2ZnF6", "space_group": "Fm-3m", "share_of_atoms": 0.3, "formation_energy_eV_per_atom": -2.23, "structure_is_by_analogy": true}, {"formula": "Fr2ZnF5", "space_group": "P4/mmm", "share_of_atoms": 0.267, "formation_energy_eV_per_atom": -2.501, "structure_is_by_analogy": true}], "energy_above_that_mixture_meV_per_atom": -4}, "structure": {"cell": {"a": 5.698, "c": 12.566}, "sites": [["Fr", "4a", 0, 0, 0.25], ["Zn", "4d", 0, 0.5, 0], ["F", "8g", 0, 0.5, 0.1459], ["F", "8h", 0.2347, 0.7347, 0]], "relaxed_in": "r²SCAN", "before_relaxation": {"source": "a guess, made by putting other elements into another crystal's structure, with its cell estimated from like compounds, by learned potentials and a fit to DFT's volumes", "space_group": "C2/c", "cell": {"a": 13.718, "b": 5.672, "c": 5.624, "beta": 113.45}, "sites": [["Fr", "4e", 0, 0.2453, 0.25], ["Zn", "4c", 0.25, 0.25, 0], ["F", "8f", 0.1019, 0.2589, 0.8533], ["F", "8f", 0.2459, 0.0083, 0.2538]]}}, "notes_on_the_results": {"notes": ["DFT reaches this structure both by itself and after a learned potential has taken the relaxation's first steps. No distortion of lower symmetry was looked for, except any that an order of spins or orbitals brings, so the crystal may be unstable against one.", "The crystal's relaxation began in space group C2/c with 12 atoms in the primitive cell, and ended within 0.03 Å of the higher symmetry of space group I4/mcm.", "Through its 6 F, Zn shares corners with 4 Zn (Zn–F–Zn 180°). That count leaves out Fr.", "Another structure of this formula, one built by analogy with a form of CsZnF₄, in space group C2/c, is level with the crystal, and has nearly the same volume.", "Where a spin is spread over several atoms, as here, the gap in r²SCAN was typically about half of HSE06's in our tests."]}, "run_times": {"relaxation_and_ground_state": ["The learned potential PET-MAD, first guess at the structure, which DFT may not use (12 atoms): 18 s on 4 vCPUs (Intel Xeon).", "r²SCAN single point, 7 runs (12 atoms): from 8 s (60 k-points, light settings) to 27 s (48 k-points, spin-polarised) on 4 vCPUs, summing to 2.2 min.", "r²SCAN single point, 7 runs (spin-polarised): from 14 s (24 atoms, 32 k-points, light settings) to 38 s (12 atoms, 256 k-points) on 16 vCPUs, summing to 2.8 min.", "r²SCAN relaxation, 7 runs: from 30 s (12 atoms, 200 k-points, spin-polarised, 2 steps) to 4.7 min (12 atoms, 200 k-points, spin-polarised, 22 steps) on 16 vCPUs, summing to 12 min.", "r²SCAN single point with band energies, 3 runs (24 atoms, spin-polarised): from 19 s (32 k-points, bands at 14 k-points) to 2.4 min (100 k-points, bands at 126 k-points) on 16 vCPUs, summing to 3.5 min.", "r²SCAN+SOC single point with band energies (24 atoms, 32 k-points, bands at 14 k-points): 2.9 min on 16 vCPUs (AMD EPYC).", "Together these used 5.9 vCPU-hours."]}}